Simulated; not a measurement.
{"film": "amorphous Ga–Zn oxide (Ga:Zn = 1:1)", "defect": "one H in an oxygen vacancy", "series": "Single H atoms in oxygen vacancies in amorphous Ga–Zn oxide (Ga:Zn = 1:1), from site to site", "method": "Plane-wave PAW DFT in our DFT code, at the one k-point (¼, ¼, ¼) and at the film's own fixed lattice. r²SCAN found the structures, with the middle of a smooth cutoff at 330 eV in the searches and then at 540 eV. HSE06, DD-PBE0 and HISS are single points at those structures, at 510 eV. DD-PBE0 has 1/ε∞ = 0.306 of exact exchange, by the film's calculated ε∞, and HISS is a double range-separated hybrid. An even number of electrons was relaxed without spin, and then tested for a lower magnetic state in r²SCAN, but in the hybrids only at saddles with a narrow gap. \"HSE06, relaxed\" is no single point, but has each structure converged again in HSE06. At each charge DFT relaxed starting structures about the site, and for a full shell that stayed there a learned potential proposed more. The lowest form at the site was taken, which needn't be the lowest in the cell. Where hops were searched, it then settled, step by step, into any lower minimum that it reaches with its electrons kept, either over less than 0.2 eV or, if that minimum is no hop away, by a way no higher than its lowest hop. Values are for the settled form unless they say otherwise. Only forms with the H on metal were searched, and a hydroxyl beside trapped electrons may lie lower. Further electrons count as the defect's if a metal within 4.2 Å of the H has a good share of them, so their trap may be a new bond beside it. Some starts at −1 moved metals or an O by 1 to 3 Å to make room for one, and how fast such a form arises is unknown. The learned potential followed up only the first round of those starts, and only where that gave a new or lower form. A hop moves an O or H by over 1.5 Å to another site, or changes what an H is bonded to. It keeps any trapped electrons at every minimum and saddle on its way, and in r²SCAN has a barrier back of at least 0.15 eV. Its barrier is r²SCAN's highest saddle over the start, with no zero-point energy or correction for images. Where it has several, those within 0.1 eV of that one were tested too, and some lower ones, as where its prefactor is large. Its rate adds the waiting time over any of them that lengthens the wait by a quarter or more in some method. An untested one may still be the slowest. A rate is along that one way, and counts no time in any minimum but the start. A hop's end may fall further. A single hop may be undone, so these aren't the activation energies of diffusion. Climbing-image nudged elastic bands (NEBs) ran towards the likeliest neighbouring minima. A saddle was sought at each hump, and any that converged was relaxed down both sides, until saddles, or NEBs with no hump, joined the two ends, or a few rounds had run. The lowest hops found are given, with each sort of end in turn. Rates are from harmonic transition-state theory with quantum modes and no thermal expansion, times Skodje and Truhlar's tunnelling factor for a parabolic barrier. A prefactor is one saddle's rate divided by exp(−barrier/kT), so it includes the zero-point energy, which the barrier leaves out. Every method's rate has r²SCAN's prefactor, in which any other mode within 15 cm⁻¹ of zero counts as 15. The modes are the whole cell's, at the lower cutoff. Structures and charges are r²SCAN's. In, Ga and Zn count as bonded to O within 2.65, 2.35 and 2.5 Å, and to H within 2.45, 2.2 and 2.25. A bond to O is broken or made if it passes that by 0.15 Å on both sides. Coordinates are in Å from the O, the vacant site, the H or the middle of two H.", "film's_making": "The film is modelled by 8 cubic, periodic and stoichiometric cells of 162 atoms, with no surface and no hydrogen of their own. A learned potential cooled each from a melt, at 10 K/ps from 1,900 to 700 K, at no pressure. r²SCAN relaxed the cells to zero pressure, though a cube keeps a shear stress of about 1 GPa, and aged them: it put a vacancy (neutral, and +2) or a proton at each O, or a hydride beside each metal atom, relaxed, undid that and relaxed again, and kept any form that was over 0.04 eV lower with no O–O or metal–metal bond. A wider search can still find lower ones. A sputtered or ALD film isn't made so, and its structure may differ.", "known_errors": "At 34 sites r²SCAN's search was repeated with twice the effort and another seed. Of their 50 lowest barriers, 37 stayed within 0.05 eV. The rest moved by a median of 24%, and three several-fold, mostly as the defect began in another form. At the full cutoff and with opposite finite differences, 12 hops' r²SCAN prefactors moved by 0.08 of a decade (root mean square; 20%), but the harmonic approximation itself wasn't tested. Converged again in cells eight times as large, in r²SCAN at the lower cutoff, 61 barriers moved by 0.10 eV (root mean square; 12% of their mean), and most where the defect rearranges the film widely. Nine more had saddles whose filled level lay over r²SCAN's conduction edge or within 0.3 eV of it, and at least four of those ionised. Even with their electrons kept at the defect, the nine fell by 25% on average (17% in HSE06 at those structures), and two by over 75%. At the same structures, 31 r²SCAN barriers differed in VASP by 0.05 eV (root mean square; 6%). Against the RPA at the same structures, 36 barriers of defects with H were on average 12% lower in r²SCAN, and 7 to 8% in HSE06 and DD-PBE0, while HISS's scattered by 12%. For 24 of bare vacancies, the root mean square difference was 5% in HSE06 and DD-PBE0, 10% in r²SCAN and 14% in HISS.", "lab_check": "We found no measured barrier or rate that is known to be this defect's, so these values are unchecked. Models of films' anneals and transistors' drift that were built on like calculations have missed their tests against measurements.", "cell": {"atoms": "Ga36 Zn36 O90", "side_Å": 12.65, "film's_density_g/cm³": 5.17}, "site": "cell 8, site 152 (Ga2Zn), an O that was chosen at random, apart from its cell's others", "charges": [{"charge": "+1", "start": {"vacant_O_site_in_the_perfect_film": {"its_metals_(and_how_many_O_each_has)": "Ga at 1.84 Å (4 O), Ga at 1.86 Å (4 O), Zn at 1.94 Å (4 O)", "Bader_charge_e": -1.32, "electron's_potential_energy_over_the_mean_at_O_eV": 0.06}, "hydrogen_is": "H on metal", "hydrogen": [{"nearest_O_Å": 2.683, "its_metals": "Ga at 1.60 Å (3 O), Zn at 1.73 Å (3 O)", "Bader_charge_e": -0.42}]}, "search": "49 relaxations at neighbouring places, 40 NEBs and 46 saddles", "hops": [{"hop": "from H on metal to a hydroxyl", "saddles_on_the_way": 3, "H_moves_Å": [1.93], "film's_change": {"furthest_move": "Zn by 1.80 Å", "move_over_0.5_Å": "1 Zn and 1 O", "bonds_broken": "2 Zn–O", "bonds_made": "2 Zn–O"}, "saddle": {"its_unstable_mode_moves_most": "H", "hydrogen": [{"nearest_O_Å": 1.456, "its_metals": "Zn at 1.85 Å (3 O), Ga at 2.01 Å (3 O)", "Bader_charge_e": 0.03}], "atoms_within_3.5_Å_of_the_moving_H_xyz": "H 0.00 0.00 0.00; O 0.59 -0.44 1.26; Zn 1.13 -0.38 -1.41; Ga -1.29 0.68 -1.37; Ga 0.73 -2.31 0.97; Zn -1.18 -0.77 2.34; O 1.33 -2.30 -0.81; O 2.35 1.05 -1.50; O -1.69 2.40 -0.75; Zn 2.45 0.23 1.78; O -1.02 -2.59 1.49; O -2.56 0.56 1.84; O -2.94 -0.08 -1.45", "imaginary_wavenumber_cm⁻¹": 1260}, "end": {"hydrogen_is": "a hydroxyl", "hydrogen": [{"nearest_O_Å": 0.977, "next_O_Å": 2.98, "between_those_O_Å": 2.98, "nearest_O's_metals": "Ga at 1.94 Å (4 O), Zn at 2.09 Å (4 O), Zn at 2.30 Å (4 O)", "Bader_charge_e": 0.56}], "trapped_electrons": {"in_a_bond_whose_level_is_mixed_with_r²SCAN's_highest_valence_state,_or_lies_under_it": "Ga with 3 O (and gains 0.72 e), Zn with 3 O (and gains 0.48 e)", "closest_of_those_metals": "Ga–Zn at 2.45 Å, against 3.38 in the perfect film"}}, "end_over_the_start_eV": {"r²SCAN": 0.19, "HSE06": 0.14, "DD-PBE0": 0.19, "HISS": 0.31, "HSE06, relaxed": 0.14}, "barrier_eV": {"r²SCAN": 1.13, "HSE06": 1.18, "DD-PBE0": 1.28, "HISS": 1.49, "HSE06, relaxed": 1.17}, "barrier's_range_across_methods": {"eV": 0.36, "percent_of_their_mean": 28}, "zero-point_change_eV": -0.13, "rates": {"100 °C": {"prefactor_THz": 3400.0, "log10_of_the_rate_per_second": {"r²SCAN": 0.2, "HSE06": -0.4, "DD-PBE0": -1.7, "HISS": -4.6, "HSE06, relaxed": -0.3}, "range_in_decades": 4.8, "H's_rate_over_D's": 4.5}, "250 °C": {"prefactor_THz": 800.0, "log10_of_the_rate_per_second": {"r²SCAN": 4.0, "HSE06": 3.6, "DD-PBE0": 2.6, "HISS": 0.5, "HSE06, relaxed": 3.6}, "range_in_decades": 3.4, "H's_rate_over_D's": 2.4}, "400 °C": {"prefactor_THz": 460.0, "log10_of_the_rate_per_second": {"r²SCAN": 6.2, "HSE06": 5.8, "DD-PBE0": 5.1, "HISS": 3.5, "HSE06, relaxed": 5.9}, "range_in_decades": 2.7, "H's_rate_over_D's": 2.0}}}, {"hop": "from H on metal to a hydroxyl", "saddles_on_the_way": 2, "H_moves_Å": [3.17], "film's_change": {"furthest_move": "Zn by 1.20 Å", "move_over_0.5_Å": "1 Zn", "bonds_broken": "1 Zn–O", "bonds_made": "1 Zn–O"}, "saddle": {"its_unstable_mode_moves_most": "H", "hydrogen": [{"nearest_O_Å": 1.494, "its_metals": "Zn at 1.82 Å (3 O), Ga at 1.92 Å (3 O)", "Bader_charge_e": 0.02}], "atoms_within_3.5_Å_of_the_moving_H_xyz": "H 0.00 0.00 0.00; O 0.47 1.29 0.59; Zn 0.91 -1.53 -0.41; Ga -1.40 -0.56 -1.19; Ga -0.42 2.18 -0.73; O -1.95 1.18 -0.81; O 0.78 -1.97 1.61; O 2.30 -0.51 -1.23; Ga 0.97 1.62 2.36; O 0.44 2.04 -2.42; O -1.05 -0.39 -3.09; O -2.52 -0.91 2.05; Zn 2.09 0.82 -2.56; O -0.29 0.69 3.39", "imaginary_wavenumber_cm⁻¹": 1190}, "end": {"hydrogen_is": "a hydroxyl", "hydrogen": [{"nearest_O_Å": 0.996, "next_O_Å": 1.79, "between_those_O_Å": 2.75, "nearest_O's_metals": "Ga at 1.90 Å (4 O), Ga at 1.91 Å (4 O)", "Bader_charge_e": 0.63}], "trapped_electrons": {"in_a_bond_whose_level_is_mixed_with_r²SCAN's_highest_valence_state,_or_lies_under_it": "Ga with 3 O (and gains 0.73 e), Zn with 3 O (and gains 0.46 e)", "closest_of_those_metals": "Ga–Zn at 2.40 Å, against 3.38 in the perfect film"}}, "end_over_the_start_eV": {"r²SCAN": -0.36, "HSE06": -0.42, "DD-PBE0": -0.36, "HISS": -0.21, "HSE06, relaxed": -0.42}, "barrier_eV": {"r²SCAN": 1.4, "HSE06": 1.46, "DD-PBE0": 1.55, "HISS": 1.75, "HSE06, relaxed": 1.45}, "barrier's_range_across_methods": {"eV": 0.34, "percent_of_their_mean": 23}, "zero-point_change_eV": -0.11, "rates": {"100 °C": {"prefactor_THz": 460.0, "log10_of_the_rate_per_second": {"r²SCAN": -4.3, "HSE06": -5.0, "DD-PBE0": -6.3, "HISS": -8.9, "HSE06, relaxed": -5.0}, "range_in_decades": 4.7, "H's_rate_over_D's": 3.9}, "250 °C": {"prefactor_THz": 130.0, "log10_of_the_rate_per_second": {"r²SCAN": 0.6, "HSE06": 0.1, "DD-PBE0": -0.8, "HISS": -2.7, "HSE06, relaxed": 0.1}, "range_in_decades": 3.3, "H's_rate_over_D's": 2.3}, "400 °C": {"prefactor_THz": 79.0, "log10_of_the_rate_per_second": {"r²SCAN": 3.4, "HSE06": 3.0, "DD-PBE0": 2.3, "HISS": 0.8, "HSE06, relaxed": 3.0}, "range_in_decades": 2.6, "H's_rate_over_D's": 1.9}}}, {"hop": "H moves among the metals", "saddles_on_the_way": 2, "H_moves_Å": [3.47], "film's_change": {"furthest_move": "Ga by 1.52 Å", "move_over_0.5_Å": "1 Ga, 7 O and 3 Zn", "bonds_broken": "4 Zn–O", "bonds_made": "1 Ga–O and 4 Zn–O"}, "saddle": {"its_unstable_mode_moves_most": "H", "hydrogen": [{"nearest_O_Å": 2.535, "its_metals": "Zn at 1.63 Å (4 O)", "Bader_charge_e": -0.43}], "atoms_within_3.5_Å_of_the_moving_H_xyz": "H 0.00 0.00 0.00; Zn -1.50 0.55 -0.31; Ga 0.90 1.53 -1.64; O -0.27 0.50 -2.47; O 0.52 0.85 2.33; Zn -0.80 -2.52 0.68; O -0.12 -2.52 -1.15; Ga -1.15 0.00 2.53; Ga -0.89 -1.32 -2.30; O -2.41 -0.77 -1.48; O -2.61 0.36 1.43; O 1.27 2.71 -0.35; O -1.74 2.47 -0.15; O -0.80 -1.81 2.68; Zn 1.96 -0.43 2.68", "imaginary_wavenumber_cm⁻¹": 289}, "end": {"hydrogen_is": "H on metal", "hydrogen": [{"nearest_O_Å": 2.544, "its_metals": "Zn at 1.73 Å (4 O), Zn at 1.77 Å (4 O), Ga at 2.19 Å (4 O)", "Bader_charge_e": -0.47}]}, "end_over_the_start_eV": {"r²SCAN": 1.77, "HSE06": 1.78, "DD-PBE0": 1.82, "HISS": 1.98, "HSE06, relaxed": 1.75}, "barrier_eV": {"r²SCAN": 2.58, "HSE06": 2.63, "DD-PBE0": 2.69, "HISS": 2.89, "HSE06, relaxed": 2.63}, "barrier's_range_across_methods": {"eV": 0.32, "percent_of_their_mean": 12}, "zero-point_change_eV": -0.12, "rates": {"100 °C": {"prefactor_THz": 4500.0, "log10_of_the_rate_per_second": {"r²SCAN": -19.1, "HSE06": -19.8, "DD-PBE0": -20.7, "HISS": -23.4, "HSE06, relaxed": -19.8}, "range_in_decades": 4.3, "H's_rate_over_D's": 1.7}, "250 °C": {"prefactor_THz": 2600.0, "log10_of_the_rate_per_second": {"r²SCAN": -9.4, "HSE06": -9.9, "DD-PBE0": -10.5, "HISS": -12.4, "HSE06, relaxed": -9.9}, "range_in_decades": 3.0, "H's_rate_over_D's": 1.5}, "400 °C": {"prefactor_THz": 2000.0, "log10_of_the_rate_per_second": {"r²SCAN": -4.0, "HSE06": -4.4, "DD-PBE0": -4.9, "HISS": -6.3, "HSE06, relaxed": -4.4}, "range_in_decades": 2.4, "H's_rate_over_D's": 1.4}}, "notes": ["Its prefactor is unusually large, as the modes are much softer at the saddle. The harmonic rate may be too high, or another of its saddles may limit it."]}]}], "note_on_the_runs": "A run of rough relaxations has up to four, with the time of all and the steps of the longest.", "run_times": ["rough r²SCAN relaxations of a search, in our DFT code, 17 runs (162 atoms): 386 to 1,206 s each on 4 vCPUs (AMD EPYC, Intel Xeon).", "rough r²SCAN bands, with their saddles and descents, in our DFT code, 40 runs (162 atoms): 222 to 2,822 s each on 4 vCPUs (AMD EPYC, Intel Xeon).", "r²SCAN saddle search and single point, in our DFT code, 3 runs (162 atoms): 500 to 682 s each on 8 vCPUs (Intel Xeon).", "single points in HSE06, DD-PBE0, HISS, with the search for lower states, in our DFT code, 6 runs (162 atoms): 39 to 50 s each on one H100.", "HSE06 saddle search and single point, in our DFT code, 3 runs (162 atoms): 29 to 39 s each on one H100.", "r²SCAN relaxation and single point, in our DFT code, 3 runs (162 atoms): 137 to 560 s each on 8 vCPUs (AMD EPYC, Intel Xeon).", "HSE06 relaxation and single point, in our DFT code, 3 runs (162 atoms): 21 to 27 s each on one H100.", "the whole cell's rough r²SCAN force constants, by finite differences, in our DFT code, 4 runs (162 atoms): 171 to 217 s each on one H100."]}